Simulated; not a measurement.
{"material": "C2/c Nb₂O₅(001) on Cmc2₁ K₂Se₃(110)", "family": "junctions of semiconductors and insulators", "design": {"substrate": "K2Se3", "film": "Nb2O5", "fit": 1}, "method": "One abrupt interface between two stoichiometric slabs in vacuum, at 0 K, with the film strained to the substrate. Indices are on the axes of each space group's standard setting. Each crystal was relaxed beforehand in r²SCAN+rVV10 in VASP. The learned potential PET-MAD ranked its faces and endings, and with D3 chose the arrangement, and but for magnetic metals and some other magnets set the film's thinning and inner displacements and each slab's far face, which DFT holds as they are. r²SCAN+rVV10 in our DFT code (PAW, 480 eV, dipole correction) relaxed up to 6 Å on each side of the interface, and the same atoms of each slab alone, for up to three pairs of endings. The values are those of the pair with the highest work of separation less the cost of its two cuts, which is the potential's less what the bare slabs gain in DFT. Band edges are those of the unstrained bulk crystals in HSE06, plus any spin–orbit shift from r²SCAN in VASP, lined up by the atoms' potentials in each slab's middle, and followed to the interface along any field there.", "check_against_measurements": {"summary": "The valence offsets were compared with published measurements on 103 pairs, whatever face was measured, and the conduction offsets on 40, many of them derived from measured gaps. They were 0.91 and 0.93 eV off (root mean square). Half of the valence offsets were within 0.38 eV, but 19 missed by over 1 eV, and the worst by 3.9 eV. Sorted afterwards, those with a face that is said to be made neutral by a partly filled plane, or with a warning of a field, did no better than predicting no change, and those with a gap of over 6 eV were about 1.2 eV off. The work and the dipole are unchecked. About a fifth of the library was added after this comparison: most of its magnets, ordered alloys and semimetals, every crystal of over 24 atoms, and those with Pr, Nd or a noble gas.", "properties": {"valence offset": {"bar": "missed, with a mean error in a change of 0.92 eV, against a bar of 0.35 and 1.76 for predicting no change", "least_change_taken_as_resolved": "0.95 eV"}, "conduction offset": {"bar": "missed, with a mean error in a change of 0.70 eV, against a bar of 0.35 and 1.42 for predicting no change", "least_change_taken_as_resolved": "0.95 eV"}}}, "known_limit": "Our DFT code often warns that a k-mesh, which is shifted off Γ, lacks the crystal's symmetry. For 107 bulk crystals with that warning, the HSE06 gaps were within 0.1 eV of VASP's. Its effect on the slabs is untested.", "warnings": ["Nothing tests how far the two crystals would react in time, or whether this interface could be grown. Other faces, endings or oxygen contents can give very different values."], "caution": "Some of these results are doubtful; see the notes after them.", "substrate": {"formula": "K2Se3", "space_group": "Cmc2_1", "lattice_lengths_A": [7.626, 10.361, 7.578], "face": "(110)", "cells_in_the_ending": 1, "outer_planes_before_relaxing": "KSe, Se at 1.3 Å, KSe at 2.0 Å", "on_the_relaxed_bare_face": "each element's outermost atom lies at a depth of 0.0 Å for Se and 0.2 Å for K", "hse06_gap_eV": 1.48, "r2scan_rvv10_gap_without_spin_orbit_coupling_eV": 0.92, "spin_orbit_coupling_included": true, "bare_ionisation_energy_eV": 4.69, "bare_electron_affinity_eV": 3.21}, "film": {"formula": "Nb2O5", "space_group": "C2/c", "lattice_lengths_A": [12.77, 4.868, 5.545], "face": "(001)", "cells_in_the_ending": 1, "outer_planes_before_relaxing": "O, O at 0.9 Å, Nb₂O at 1.5 Å, O at 2.2 Å", "on_the_relaxed_bare_face": "each element's outermost atom lies at a depth of 0.0 Å for O and 1.4 Å for Nb", "note": "The lattice lengths are the unstrained crystal's, and the bare levels the strained film's.", "hse06_gap_eV": 4.11, "r2scan_rvv10_gap_without_spin_orbit_coupling_eV": 3.09, "spin_orbit_coupling_included": true, "bare_ionisation_energy_eV": 9.0, "bare_electron_affinity_eV": 4.89}, "fit": "3 cells of Nb₂O₅(001) on 2 of K₂Se₃(110), with [1-30] along [1-1-2], in 97.5 Å² and 227 atoms; the film is strained by +3.8% and +0.7% in the plane and −1.8% along its normal", "values": {"valence_offset_eV": -3.28, "conduction_offset_eV": -0.66, "work_of_separation_J_per_m2": 0.53, "shortest_distance_across_A": 2.53, "interface_dipole_eV": 1.02, "alignment": "staggered (type II), with the lower conduction edge in Nb₂O₅ and the higher valence edge in K₂Se₃"}, "standard_errors": {}, "definitions": {"valence_offset_eV": "The film's valence edge less the substrate's.", "conduction_offset_eV": "The film's conduction edge less the substrate's.", "work_of_separation_J_per_m2": "The energy to part the interface into two relaxed slabs, with the film still strained.", "shortest_distance_across_A": "The shortest distance between an atom of the substrate and one of the film.", "interface_dipole_eV": "How far joining raises the film's levels against the substrate's, from where a common vacuum level puts them."}, "search": ["the learned potential PET-MAD, with D3's dispersion, relaxed 32 placings, and has a work of separation of 0.71 J/m² for this one", "K₂Se₃ ends, before relaxing and in one cell of its face, in KSe, Se at 1.3 Å, KSe at 2.0 Å", "Nb₂O₅ ends, before relaxing and in one cell of its face, in O, O at 0.9 Å, Nb₂O at 1.5 Å, O at 2.2 Å"], "other_endings": [], "bonding": "shortest distance across 2.53 Å (O–K, the film's atom first); contacts within 1.17 times their covalent radii and 0.7 Å of both atoms' shortest: O–K 10.3 per nm² at 2.53–3.09 Å, Nb–Se 2.1 per nm² at 2.68 Å", "structure": {"cell_A": [[6.432, 7.578, 0.0], [-6.432, 7.578, 0.0], [0.0, 0.0, 57.6]], "symbols": "K Se Se K Se Se K Se Se K K Se Se K Se Se K Se Se K K Se Se K Se Se K Se Se K K Se Se K Se Se K Se Se K K Se Se K Se Se K Se Se K K Se Se K Se Se K Se Se K K Se Se K Se Se K Se Se K K Se Se K Se Se K Se Se K O O Nb O Nb O O O O Nb O Nb O O O O Nb O Nb O O O O Nb O Nb O O O O Nb O Nb O O O O Nb O Nb O O O O Nb O Nb O O O O Nb O Nb O O O O Nb O Nb O O O O Nb O Nb O O O O Nb O Nb O O O O Nb O Nb O O O O Nb O Nb O O O O Nb O Nb O O O O Nb O Nb O O O O Nb O Nb O O O O Nb O Nb O O O O Nb O Nb O O O O Nb O Nb O O O O Nb O Nb O O O O Nb O Nb O O", "substrate_atoms": 80, "positions_from_the_learned_potential_A": [[5.59, 7.69, 7.23], [-4.03, 8.3, 7.0], [1.26, 2.32, 8.3], [2.05, 5.76, 9.12], [-1.11, 12.48, 9.08], [0.54, 1.14, 10.25], [-2.64, 9.64, 10.26], [4.73, 6.29, 10.94], [3.18, 4.92, 12.16], [0.0, 3.77, 12.24], [1.39, 7.56, 13.26], [-1.78, 8.71, 13.34], [-3.32, 10.12, 14.53], [4.04, 5.9, 15.21], [0.87, 4.92, 15.3], [-4.0, 8.71, 16.35], [-0.74, 9.69, 16.43], [0.19, 6.33, 17.12], [-1.34, 12.5, 18.3], [1.92, 3.77, 18.38], [3.3, 7.56, 19.4], [0.13, 1.13, 19.49], [-1.41, 10.12, 20.67], [-0.48, 13.48, 21.36], [2.78, 4.92, 21.44], [-2.09, 8.71, 22.49], [1.18, 2.11, 22.57], [2.1, 6.33, 23.26], [0.57, 4.92, 24.45], [-2.6, 11.35, 24.53], [5.15, 7.52, 25.56], [-4.31, 8.71, 25.62], [0.59, 2.5, 26.84], [1.45, 5.95, 27.65], [-1.87, 12.2, 27.56], [0.39, 8.91, 28.86], [-2.9, 9.48, 29.03], [3.99, 5.53, 29.66], [2.03, 4.47, 30.58], [0.19, 11.39, 31.25], [-0.84, 7.69, 7.23], [2.4, 8.3, 7.0], [1.26, 9.9, 8.3], [-4.38, 5.76, 9.12], [-1.11, 4.9, 9.08], [0.54, 8.72, 10.25], [3.79, 9.64, 10.26], [-1.7, 6.29, 10.94], [-3.26, 4.92, 12.16], [0.0, 11.35, 12.24], [-5.04, 7.56, 13.26], [4.65, 8.71, 13.34], [3.11, 10.12, 14.53], [-2.39, 5.9, 15.21], [0.87, 12.5, 15.3], [2.43, 8.71, 16.35], [-0.74, 2.11, 16.43], [0.19, 13.91, 17.12], [-1.34, 4.92, 18.3], [1.92, 11.35, 18.38], [-3.13, 7.56, 19.4], [0.13, 8.71, 19.49], [-1.41, 2.54, 20.67], [-0.48, 5.9, 21.36], [-3.65, 4.92, 21.44], [4.35, 8.71, 22.49], [1.18, 9.69, 22.57], [-4.33, 6.33, 23.26], [0.57, 12.5, 24.45], [-2.6, 3.77, 24.53], [-1.13, 7.62, 25.64], [2.09, 8.67, 25.53], [0.73, 10.09, 26.88], [1.4, 13.47, 27.46], [-1.83, 5.07, 27.74], [-0.3, 0.99, 28.41], [3.57, 10.07, 29.78], [-2.01, 6.34, 29.71], [-4.23, 6.13, 30.54], [0.56, 1.55, 31.37], [0.4, 2.42, 50.6], [-4.97, 7.57, 49.62], [0.13, 1.51, 49.19], [-1.82, 6.16, 49.41], [-3.64, 6.48, 48.85], [1.99, 12.42, 48.33], [-0.5, 3.01, 47.92], [-3.4, 7.4, 47.36], [-5.99, 8.07, 46.98], [-0.59, 3.99, 46.38], [-2.39, 4.6, 46.42], [-4.25, 9.02, 46.31], [1.25, 13.14, 45.71], [-1.24, 7.44, 45.23], [-4.22, 8.03, 44.83], [-0.3, 4.85, 44.36], [-1.27, 6.44, 43.73], [-3.09, 5.81, 43.71], [-4.9, 6.43, 43.71], [0.52, 2.31, 43.08], [-1.97, 8.04, 42.59], [-4.97, 7.42, 42.21], [-1.03, 5.57, 41.72], [-2.04, 3.98, 41.1], [-3.85, 4.6, 41.1], [0.76, 1.44, 41.07], [-0.22, 3.04, 40.44], [-2.73, 7.43, 39.97], [-5.67, 8.03, 39.57], [-1.75, 4.85, 39.11], [-2.72, 6.44, 38.47], [-4.54, 5.81, 38.45], [0.08, 14.01, 38.45], [-0.93, 7.36, 37.82], [-3.46, 8.04, 37.38], [0.06, 15.0, 36.9], [-2.45, 5.57, 36.43], [-3.44, 9.0, 35.88], [1.16, 2.12, 35.85], [-0.61, 6.57, 35.87], [-1.68, 8.1, 35.27], [-4.23, 7.49, 34.68], [-0.65, 5.75, 34.18], [-3.16, 4.8, 33.89], [-4.0, 6.33, 33.3], [0.54, 13.57, 32.98], [-1.03, 3.98, 33.51], [-2.54, 7.4, 32.66], [-1.67, 3.59, 31.94], [0.4, 7.47, 50.6], [1.46, 5.04, 49.62], [0.13, 6.56, 49.19], [-1.82, 11.21, 49.41], [2.79, 3.95, 48.85], [-4.44, 9.9, 48.33], [-0.5, 8.06, 47.92], [3.03, 4.88, 47.36], [0.45, 5.54, 46.98], [-0.59, 9.04, 46.38], [-2.39, 9.65, 46.42], [2.18, 6.5, 46.31], [1.25, 3.04, 45.71], [-1.24, 12.49, 45.23], [2.22, 5.5, 44.83], [-0.3, 9.9, 44.36], [-1.27, 11.49, 43.73], [-3.09, 10.86, 43.71], [1.53, 3.9, 43.71], [0.52, 7.36, 43.08], [4.46, 5.51, 42.59], [1.46, 4.89, 42.21], [-1.03, 10.62, 41.72], [-2.04, 9.03, 41.1], [-3.85, 9.65, 41.1], [0.76, 6.49, 41.07], [-0.22, 8.09, 40.44], [3.7, 4.91, 39.97], [0.76, 5.5, 39.57], [-1.75, 9.9, 39.11], [-2.72, 11.49, 38.47], [1.89, 3.28, 38.45], [0.08, 3.9, 38.45], [-0.93, 12.42, 37.82], [2.98, 5.51, 37.34], [0.03, 4.93, 36.92], [-2.47, 10.63, 36.42], [3.06, 6.49, 35.86], [1.19, 7.2, 35.75], [-0.67, 11.53, 35.79], [-1.61, 13.16, 35.26], [2.31, 5.03, 34.61], [-0.68, 10.59, 34.21], [-3.22, 9.91, 33.83], [2.67, 4.02, 33.18], [0.75, 3.48, 33.11], [-1.51, 8.95, 33.09], [-2.21, 12.55, 32.66], [-1.69, 9.75, 31.54], [0.4, 12.52, 50.6], [1.46, 10.09, 49.62], [0.13, 11.61, 49.19], [4.62, 8.69, 49.41], [2.79, 9.01, 48.85], [1.99, 7.37, 48.33], [-0.5, 13.12, 47.92], [3.03, 9.93, 47.36], [0.45, 10.59, 46.98], [-0.59, 14.09, 46.38], [4.04, 7.13, 46.42], [2.18, 11.55, 46.31], [1.25, 8.09, 45.71], [-1.24, 2.39, 45.23], [2.22, 10.55, 44.83], [6.14, 7.38, 44.36], [5.16, 8.97, 43.73], [3.34, 8.33, 43.71], [1.53, 8.95, 43.71], [0.52, 12.42, 43.08], [-1.97, 2.99, 42.59], [1.46, 9.95, 42.21], [5.4, 8.09, 41.72], [4.39, 6.51, 41.1], [2.58, 7.12, 41.1], [0.76, 11.55, 41.07], [-0.22, 13.14, 40.44], [3.7, 9.96, 39.97], [0.76, 10.55, 39.57], [4.68, 7.38, 39.11], [3.71, 8.97, 38.47], [1.89, 8.33, 38.45], [0.08, 8.95, 38.45], [-0.93, 2.31, 37.82], [3.02, 10.58, 37.37], [0.02, 9.95, 36.93], [3.98, 8.1, 36.45], [2.91, 11.57, 35.88], [1.13, 12.24, 35.84], [-0.57, 1.4, 35.89], [-1.61, 3.0, 35.11], [2.22, 10.03, 34.81], [5.84, 8.18, 34.23], [3.29, 7.37, 33.82], [2.01, 8.78, 33.48], [0.24, 8.2, 33.09], [5.12, 6.67, 33.1], [2.35, 9.63, 32.0], [5.01, 7.54, 31.59]], "relaxed_positions_A": [[5.59, 7.69, 7.23], [-4.03, 8.3, 7.0], [1.26, 2.32, 8.3], [2.05, 5.76, 9.12], [-1.11, 12.48, 9.08], [0.54, 1.14, 10.25], [-2.64, 9.64, 10.26], [4.73, 6.29, 10.94], [3.18, 4.92, 12.16], [0.0, 3.77, 12.24], [1.39, 7.56, 13.26], [-1.78, 8.71, 13.34], [-3.32, 10.12, 14.53], [4.04, 5.9, 15.21], [0.87, 4.92, 15.3], [-4.0, 8.71, 16.35], [-0.74, 9.69, 16.43], [0.19, 6.33, 17.12], [-1.34, 12.5, 18.3], [1.92, 3.77, 18.38], [3.3, 7.56, 19.4], [0.13, 1.13, 19.49], [-1.41, 10.12, 20.67], [-0.48, 13.48, 21.36], [2.78, 4.92, 21.44], [-2.09, 8.71, 22.49], [1.18, 2.11, 22.57], [2.1, 6.33, 23.26], [0.57, 4.92, 24.45], [-2.6, 11.35, 24.53], [5.18, 7.53, 25.51], [-4.29, 8.72, 25.63], [0.58, 2.52, 26.79], [1.43, 5.93, 27.54], [-1.85, 12.23, 27.64], [0.36, 8.82, 28.88], [-3.01, 9.52, 28.92], [3.88, 5.69, 29.63], [1.97, 4.58, 30.65], [0.1, 11.4, 31.0], [-0.84, 7.69, 7.23], [2.4, 8.3, 7.0], [1.26, 9.9, 8.3], [-4.38, 5.76, 9.12], [-1.11, 4.9, 9.08], [0.54, 8.72, 10.25], [3.79, 9.64, 10.26], [-1.7, 6.29, 10.94], [-3.26, 4.92, 12.16], [0.0, 11.35, 12.24], [-5.04, 7.56, 13.26], [4.65, 8.71, 13.34], [3.11, 10.12, 14.53], [-2.39, 5.9, 15.21], [0.87, 12.5, 15.3], [2.43, 8.71, 16.35], [-0.74, 2.11, 16.43], [0.19, 13.91, 17.12], [-1.34, 4.92, 18.3], [1.92, 11.35, 18.38], [-3.13, 7.56, 19.4], [0.13, 8.71, 19.49], [-1.41, 2.54, 20.67], [-0.48, 5.9, 21.36], [-3.65, 4.92, 21.44], [4.35, 8.71, 22.49], [1.18, 9.69, 22.57], [-4.33, 6.33, 23.26], [0.57, 12.5, 24.45], [-2.6, 3.77, 24.53], [-1.12, 7.62, 25.61], [2.11, 8.67, 25.58], [0.74, 10.07, 26.92], [1.42, 13.5, 27.44], [-1.85, 5.08, 27.79], [-0.27, 0.99, 28.38], [3.54, 10.02, 29.66], [-2.03, 6.5, 29.65], [-4.23, 6.15, 30.61], [0.51, 1.61, 31.3], [0.41, 2.4, 50.59], [-4.96, 7.55, 49.6], [0.14, 1.49, 49.18], [-1.81, 6.14, 49.4], [-3.63, 6.46, 48.84], [2.0, 12.41, 48.32], [-0.49, 2.99, 47.91], [-3.39, 7.38, 47.34], [-5.98, 8.05, 46.97], [-0.58, 3.97, 46.37], [-2.38, 4.58, 46.4], [-4.24, 9.01, 46.3], [1.26, 13.12, 45.7], [-1.23, 7.42, 45.22], [-4.21, 8.01, 44.81], [-0.29, 4.83, 44.35], [-1.26, 6.42, 43.72], [-3.08, 5.79, 43.7], [-4.89, 6.41, 43.7], [0.53, 2.29, 43.07], [-1.96, 8.02, 42.58], [-4.96, 7.4, 42.2], [-1.02, 5.55, 41.71], [-2.03, 3.96, 41.09], [-3.84, 4.58, 41.09], [0.77, 1.42, 41.06], [-0.21, 3.02, 40.43], [-2.72, 7.42, 39.96], [-5.66, 8.01, 39.56], [-1.74, 4.83, 39.1], [-2.71, 6.42, 38.46], [-4.53, 5.79, 38.44], [0.09, 13.99, 38.44], [-0.92, 7.35, 37.81], [-3.44, 8.01, 37.36], [0.07, 14.98, 36.92], [-2.43, 5.56, 36.43], [-3.48, 8.99, 35.85], [1.15, 2.12, 35.9], [-0.63, 6.58, 35.84], [-1.67, 8.09, 35.26], [-4.23, 7.52, 34.66], [-0.61, 5.74, 34.17], [-3.13, 4.8, 33.9], [-4.0, 6.32, 33.27], [0.54, 13.53, 33.02], [-1.03, 3.97, 33.48], [-2.5, 7.37, 32.69], [-1.63, 3.56, 31.9], [0.41, 7.45, 50.59], [1.47, 5.02, 49.6], [0.14, 6.55, 49.18], [-1.81, 11.2, 49.4], [2.8, 3.94, 48.84], [-4.43, 9.88, 48.32], [-0.49, 8.05, 47.91], [3.04, 4.86, 47.34], [0.45, 5.52, 46.97], [-0.58, 9.02, 46.37], [-2.38, 9.64, 46.4], [2.19, 6.48, 46.3], [1.26, 3.02, 45.7], [-1.23, 12.48, 45.22], [2.22, 5.48, 44.81], [-0.29, 9.88, 44.35], [-1.26, 11.48, 43.72], [-3.08, 10.84, 43.7], [1.54, 3.88, 43.7], [0.53, 7.35, 43.07], [4.47, 5.49, 42.58], [1.47, 4.88, 42.2], [-1.02, 10.6, 41.71], [-2.03, 9.02, 41.09], [-3.84, 9.63, 41.09], [0.77, 6.48, 41.06], [-0.21, 8.07, 40.43], [3.71, 4.89, 39.96], [0.77, 5.48, 39.56], [-1.74, 9.88, 39.1], [-2.71, 11.48, 38.46], [1.9, 3.26, 38.44], [0.09, 3.88, 38.44], [-0.92, 12.4, 37.81], [2.99, 5.48, 37.33], [0.04, 4.91, 36.94], [-2.46, 10.61, 36.44], [3.02, 6.48, 35.84], [1.19, 7.2, 35.77], [-0.69, 11.53, 35.78], [-1.61, 13.15, 35.25], [2.3, 5.05, 34.59], [-0.68, 10.57, 34.24], [-3.21, 9.89, 33.87], [2.68, 4.0, 33.16], [0.75, 3.43, 33.16], [-1.51, 8.94, 33.08], [-2.19, 12.52, 32.67], [-1.78, 9.8, 31.57], [0.41, 12.5, 50.59], [1.47, 10.08, 49.6], [0.14, 11.6, 49.18], [4.63, 8.67, 49.4], [2.8, 8.99, 48.84], [2.0, 7.35, 48.32], [-0.49, 13.1, 47.91], [3.04, 9.91, 47.34], [0.45, 10.58, 46.97], [-0.58, 14.08, 46.37], [4.05, 7.11, 46.4], [2.19, 11.53, 46.3], [1.26, 8.07, 45.7], [-1.23, 2.37, 45.22], [2.22, 10.54, 44.81], [6.15, 7.36, 44.35], [5.17, 8.95, 43.72], [3.35, 8.31, 43.7], [1.54, 8.94, 43.7], [0.53, 12.4, 43.07], [-1.96, 2.97, 42.58], [1.47, 9.93, 42.2], [5.41, 8.08, 41.71], [4.4, 6.49, 41.09], [2.59, 7.1, 41.09], [0.77, 11.53, 41.06], [-0.21, 13.12, 40.43], [3.71, 9.94, 39.96], [0.77, 10.54, 39.56], [4.69, 7.36, 39.1], [3.72, 8.95, 38.46], [1.9, 8.31, 38.44], [0.09, 8.94, 38.44], [-0.92, 2.29, 37.81], [3.04, 10.55, 37.35], [0.03, 9.94, 36.94], [4.0, 8.08, 36.45], [2.9, 11.55, 35.86], [1.13, 12.22, 35.85], [-0.6, 1.4, 35.87], [-1.59, 2.99, 35.11], [2.24, 10.05, 34.76], [5.86, 8.14, 34.25], [3.31, 7.38, 33.84], [2.04, 8.78, 33.43], [0.26, 8.24, 33.06], [5.14, 6.63, 33.1], [2.43, 9.61, 31.96], [5.03, 7.53, 31.62]], "largest_force_eV_per_A": 0.077}, "notes_on_the_results": {"warnings": ["The joined cell has rearranged, moving an atom of K in K₂Se₃ by 2.6 Å and an atom of O in Nb₂O₅ by 1.8 Å, and another search could end elsewhere.", "The crystals have begun to react or mix, and the values include that. These atoms have lost at least half of their shortest bonds to their own crystal, and are bonded to the other: 1 O of Nb₂O₅ (from Nb to K)."]}, "run_times": ["structure search with the learned potential PET-MAD and D3 (227 atoms): 625 s on 16 vCPUs (Intel Xeon).", "r²SCAN+rVV10 potentials and edges of a bulk crystal in our DFT code, 2 runs (10 to 14 atoms): 8 to 14 s each on 16 vCPUs (AMD EPYC, Intel Xeon).", "HSE06 band edges of a bulk crystal in our DFT code, 2 runs (10 to 14 atoms): 18 to 19 s each on 16 vCPUs (AMD EPYC, Intel Xeon).", "r²SCAN+rVV10 relaxation of a slab in our DFT code, 3 runs (80 to 227 atoms): 89 to 759 s each on 16 vCPUs (Intel Xeon).", "r²SCAN+rVV10 single point of a slab in our DFT code, 3 runs (80 to 227 atoms): 54 to 291 s each on 16 vCPUs (Intel Xeon)."]}